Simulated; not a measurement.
{"formula": "FrAlSe2", "space_group": "C2/c", "property": "effective masses", "method": {"name": "r²SCAN+rVV10 without spin–orbit coupling or phonons, as the bare bands' conductivity masses, averaged over each edge's carriers at 300 K", "program": "The DFT code and BoltzTraP2 26.3.1", "known_error": "In our tests against HSE06 with spin–orbit coupling, r²SCAN's mean masses were 8% off for the electrons of 12 semiconductors and 13% off for the holes of nine, which were mostly too light."}, "notes": ["A carrier's mass is the harmonic mean over directions.", "The distance to the next band is the least at one k-point, among the states within 0.1 eV of the edge.", "Values are capped at 50 mₑ. A heavier mass is only rough, and the interpolation's noise can make it far too light.", "Coordinates of k are in the reciprocal axes of the conventional cell.", "The remaining notes are on the crystal's structure and ground state.", "Nearly all the compounds of Fr from which the hull is built are copies of like elements' compounds, so a missing competing phase is likelier than usual.", "The gap in r²SCAN+rVV10 is typically 20 to 30% too narrow, by our tests."], "values": {"electron_mass_mₑ": 0.25, "electron_masses_by_direction_mₑ": {"at 8° from the normal to the ab plane": 0.22, "at 8° from a": 0.26, "along b": 0.29}, "electron_density_of_states_mass_mₑ": 0.25, "effective_density_of_conduction_states_at_300_K_per_cm3": 3.1e+18, "conduction_bottom_at": "Γ", "distance_to_the_next_conduction_band_eV": 0.83, "hole_mass_mₑ": 1.8, "hole_masses_by_direction_mₑ": {"at 2° from c": 1.1, "at 2° from the normal to the bc plane": 1.4, "along b": "over 50"}, "hole_density_of_states_mass_mₑ": 3.4, "effective_density_of_valence_states_at_300_K_per_cm3": 1.6e+20, "valence_top_at": "near k = (0, 0.58, 0)", "distance_to_the_next_valence_band_eV": 0.42}, "structure": {"cell": {"a": 7.717, "b": 12.805, "c": 6.061, "beta": 112.93}, "sites": [["Fr", "4e", 0, 0.1441, 0.25], ["Al", "4e", 0, 0.502, 0.25], ["Se", "8f", 0.1834, 0.3973, 0.0943]], "relaxed_in": "r²SCAN+rVV10", "starting_structure": "a guess, made by putting other elements into another crystal's structure, with its cell estimated from like compounds, by learned potentials and a fit to DFT's volumes"}, "ground_state": {"method": "r²SCAN+rVV10", "program": "dft", "energy_above_hull_meV_per_atom": 0, "magnetic_order": "none"}, "notes_on_the_results": {"notes": ["Holes, whose edge lies at a point near k = (0, 0.58, 0): 1.06 mₑ at 2° from c, 1.45 at 2° from the normal to the bc plane and 54 along b, with a harmonic mean of 1.81. Their density-of-states mass, with all bands and valleys, is 3.37 mₑ. At the edge's own wavevector, the next band lies 0.62 eV lower. Among the states within 0.1 eV of the edge, that vertical distance falls to about 0.42 eV."]}, "run_times": {"this_property": ["r²SCAN+rVV10 single point with band energies, 6 runs (8 atoms, 36 k-points): from 22 s (bands at 64 k-points) to 35 s (bands at 287 k-points) on 16 vCPUs (Intel Xeon), summing to 2.9 min.", "r²SCAN+rVV10 single point with band energies (8 atoms, 36 k-points, bands at 1 k-point): 29 s on 4 vCPUs (Intel Xeon).", "BoltzTraP2, band interpolation and Boltzmann transport (8 atoms, 3 bands, 722 irreducible k-points): 24 s on 4 vCPUs (AMD EPYC).", "Together these used 50 vCPU-minutes."]}}